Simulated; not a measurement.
{"material": "amorphous Si₆₁Al₃₉ oxynitride with 23% N", "family": "silicate, aluminate and oxynitride glasses", "design": {"Al": 39, "Mg": 0, "Sr": 0, "La": 0, "Y": 0, "Sc": 0, "Ta": 0, "Ti": 0, "nitrogen": 23}, "nominal_atomic_percent": {"Si": 23.29, "Al": 14.89, "O": 47.6, "N": 14.22}, "method": "One small cell of this glass, which a learned potential quenched from the melt. r²SCAN in the DFT code relaxed the atoms without spin, in a cell whose volume the potential had set, and HSE06 was run on the result. A gap lies between a cell's highest filled and lowest empty levels at Γ, so tail and defect states count. The formation energy is from the elements' crystals and O₂ and N₂ molecules, with no correction. The quench is many orders of magnitude faster than any real melt's, and the glass has no hydrogen or pores, so a deposited film may be denser or lighter. This composition may crystallise, unmix or lose nitrogen when it is really melted.", "check_against_measurements": "None of these values has been checked against measurements.", "atoms_in_the_cell": {"Al": 11, "N": 11, "O": 38, "Si": 19}, "shows_crystalline_order": false, "formation_energy_ev_per_atom": -2.497, "r2scan_gap_ev": 3.843, "hse06_gap_ev": 4.799, "relaxation": {"converged": true, "steps": 11, "energy_change_ev": -0.091, "largest_force_left_ev_per_angstrom": 0.018}, "structure_from_the_learned_potential": {"cubic_cell_side_angstrom": 10.011, "positions_angstrom": {"Al": [[0.016, 6.759, 9.911], [6.733, 3.915, 1.423], [9.926, 8.852, 3.006], [1.132, 9.539, 8.781], [2.656, 7.913, 1.013], [1.588, 2.757, 9.339], [2.303, 2.508, 6.057], [8.332, 2.376, 9.659], [2.769, 4.882, 7.298], [8.889, 9.242, 6.216], [3.062, 7.89, 4.257]], "N": [[8.848, 9.868, 1.902], [3.978, 9.269, 0.988], [4.288, 5.099, 8.327], [2.677, 3.835, 0.313], [8.476, 7.628, 0.353], [4.435, 8.756, 5.22], [2.484, 9.136, 7.463], [6.692, 9.692, 9.996], [1.603, 7.955, 2.648], [7.168, 1.71, 8.33], [8.42, 1.958, 3.738]], "O": [[1.619, 7.861, 5.201], [7.53, 2.218, 1.238], [9.572, 5.703, 8.624], [9.192, 7.064, 3.38], [1.3, 8.069, 9.821], [6.14, 7.852, 1.824], [6.33, 3.495, 3.1], [5.497, 7.078, 6.902], [5.199, 9.909, 7.541], [3.506, 1.736, 1.745], [3.692, 6.278, 4.035], [3.302, 3.816, 3.127], [7.687, 4.125, 9.79], [1.254, 5.318, 3.805], [3.473, 6.428, 0.678], [1.87, 6.347, 7.3], [8.835, 3.482, 7.434], [2.1, 0.926, 9.611], [6.931, 2.859, 5.722], [0.932, 2.143, 5.039], [9.42, 9.988, 9.204], [0.434, 5.84, 1.33], [6.615, 6.933, 4.387], [9.989, 2.619, 9.766], [2.006, 3.253, 7.669], [4.712, 1.442, 9.515], [6.093, 6.45, 9.609], [0.056, 8.426, 7.204], [2.89, 4.208, 5.605], [7.317, 5.696, 1.975], [4.967, 4.164, 1.003], [3.442, 1.244, 6.066], [7.07, 5.285, 7.554], [8.854, 1.103, 6.31], [6.241, 0.366, 2.541], [8.215, 4.771, 4.277], [9.708, 9.705, 4.572], [7.283, 8.783, 5.952]], "Si": [[9.599, 1.354, 4.79], [7.75, 6.151, 3.579], [3.845, 9.763, 6.577], [5.944, 0.646, 8.766], [7.029, 6.942, 0.819], [2.82, 4.954, 4.134], [3.819, 5.052, 9.963], [5.707, 6.001, 8.062], [5.941, 7.934, 5.573], [7.827, 2.297, 6.944], [3.578, 3.327, 1.643], [7.738, 1.057, 2.411], [5.674, 9.336, 1.368], [1.594, 7.842, 6.795], [7.426, 3.312, 4.233], [8.415, 9.323, 0.282], [0.724, 6.43, 2.771], [8.341, 4.741, 8.38], [3.54, 0.786, 0.424]]}}, "structure_relaxed_by_dft": {"cubic_cell_side_angstrom": 10.011, "positions_angstrom": {"Al": [[0.043, 6.744, 9.904], [6.735, 3.905, 1.4], [9.923, 8.841, 2.984], [1.196, 9.563, 8.856], [2.695, 7.902, 1.023], [1.579, 2.78, 9.365], [2.295, 2.528, 6.068], [8.33, 2.375, 9.636], [2.758, 4.902, 7.312], [8.851, 9.224, 6.184], [3.039, 7.897, 4.261]], "N": [[8.862, 9.862, 1.87], [3.997, 9.277, 1.006], [4.292, 5.116, 8.334], [2.666, 3.862, 0.334], [8.501, 7.6, 0.345], [4.386, 8.772, 5.238], [2.383, 9.175, 7.439], [6.713, 9.661, 9.985], [1.621, 7.941, 2.642], [7.157, 1.689, 8.313], [8.425, 1.961, 3.718]], "O": [[1.605, 7.847, 5.193], [7.533, 2.211, 1.215], [9.586, 5.663, 8.641], [9.201, 7.056, 3.353], [1.332, 8.056, 9.842], [6.156, 7.845, 1.826], [6.323, 3.481, 3.083], [5.495, 7.102, 6.904], [5.128, 9.876, 7.589], [3.538, 1.751, 1.789], [3.697, 6.296, 4.059], [3.334, 3.835, 3.148], [7.673, 4.121, 9.773], [1.269, 5.312, 3.796], [3.508, 6.414, 0.721], [1.886, 6.372, 7.33], [8.818, 3.457, 7.457], [2.134, 0.954, 9.665], [6.933, 2.871, 5.7], [0.926, 2.14, 5.04], [9.463, 9.938, 9.185], [0.468, 5.82, 1.316], [6.617, 6.954, 4.399], [9.983, 2.6, 9.781], [1.993, 3.272, 7.687], [4.76, 1.443, 9.569], [6.117, 6.464, 9.597], [9.953, 8.289, 7.122], [2.887, 4.229, 5.617], [7.315, 5.689, 1.971], [4.971, 4.161, 1.002], [3.44, 1.273, 6.1], [7.077, 5.293, 7.529], [8.847, 1.107, 6.281], [6.254, 0.367, 2.528], [8.194, 4.771, 4.274], [9.711, 9.711, 4.548], [7.217, 8.868, 5.926]], "Si": [[9.602, 1.349, 4.773], [7.743, 6.162, 3.578], [3.798, 9.781, 6.592], [5.941, 0.619, 8.767], [7.043, 6.94, 0.815], [2.831, 4.973, 4.146], [3.845, 5.052, 9.969], [5.716, 6.009, 8.052], [5.904, 7.971, 5.577], [7.806, 2.292, 6.931], [3.572, 3.344, 1.658], [7.758, 1.051, 2.385], [5.695, 9.33, 1.368], [1.509, 7.844, 6.781], [7.421, 3.307, 4.208], [8.435, 9.29, 0.253], [0.744, 6.415, 2.752], [8.34, 4.745, 8.366], [3.574, 0.809, 0.465]]}}, "run_times": ["a learned potential's quench at 7 K/ps in LAMMPS, 4 melts to a run, 4 runs (398 to 401 atoms): 4,077 to 4,146 s each on 4 vCPUs (AMD EPYC).", "a learned potential's quench of 6 small cells in LAMMPS (81 atoms): 240 s on 4 vCPUs (AMD EPYC).", "r²SCAN relaxation, 6 runs (79 to 81 atoms): 19 to 56 s each on 16 vCPUs (AMD EPYC, Intel Xeon).", "r²SCAN single point, 6 runs (79 to 81 atoms): 8 to 24 s each on 16 vCPUs (AMD EPYC, Intel Xeon).", "HSE06 single point, 6 runs (79 to 81 atoms): 10 to 20 s each on 16 vCPUs (AMD EPYC, Intel Xeon)."]}